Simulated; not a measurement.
{"property": "nucleation of a metal on a surface: a small cluster, flat against heaped", "metal": "Re", "atoms": 3, "substrate": "α-cristobalite SiO₂(101) with 2.4 OSiMe₃ and 2.4 OH per nm²", "series": ["Re clusters on α-cristobalite SiO₂(101) with 2.4 OSiMe₃ and 2.4 OH per nm², by the number of atoms", "Clusters of 3 atoms on α-cristobalite SiO₂(101) with 2.4 OSiMe₃ and 2.4 OH per nm², by the metal", "Clusters of 3 Re atoms, by the substrate"], "slab": "The slab was cut from the bulk crystal, with two sheets of tetrahedra. Its lowest layers are held at the bulk's places, and their cut bonds are capped with H. Its top was annealed with the learned potential PET-MAD-S 1.6, and r²SCAN+rVV10 then chose among several forms. SiMe₃ took the place of H in half of the silanols. Its cell has 160 atoms. The groups are crowded, and this is one of several ways to place them.", "method": "Plane-wave PAW DFT, with a dipole correction, a 2×2 k-mesh and 0.03 eV of Gaussian smearing, from which the energies are extrapolated to none. r²SCAN+rVV10 (cutoff 570 eV) chose the structures. PBEsol (510 eV) and rev-vdW-DF2 (510 eV) relaxed those again wherever they give a value, with no wider search. All are on r²SCAN+rVV10's lattice. In the DFT code each final energy had a search for lower electronic states with collinear spins, which doesn't try every magnetic order. There is no spin–orbit, zero-point or thermal term, and no vibrations were calculated. The free atom is in each method's lowest state, which needn't be the real atom's.", "search": "The learned potentials PET-MAD-S v1.6.0 and PET-OMat-S v1.0.0 (with D3) and a third one relaxed 454 random, grown and altered starts, some of them as deep as the lone adatom, and any that split or came within 4.3 Å of its periodic image was dropped. r²SCAN+rVV10 at 450 eV on a 1×1 k-mesh shifted off Γ began to relax 37 of their low structures, and went on with 10, of which 6 had the full settings. A potential also chose some of the relaxations' steps, but every structure here ends on DFT's own forces (at most 0.06 eV/Å, or 0.08 in the other relaxed methods).", "definitions": "A cluster is heaped if an atom sits on top of others, or stands over 1.2 Å above one and clearly further from the slab, so an upright one counts. Any other is called flat, and can be tilted, puckered or even three-dimensional. Either may be a saddle. One under which a bond of the slab has parted counts apart, as reacted. Reactions, alloying and defects weren't searched for. But for their difference, the energies are of the lower of flat and heaped, and a positive binding is a gain.", "known_errors": "This method missed our own marks against measurements. In r²SCAN+rVV10, dimers' binding on metals had a median error of 47% (0.09 eV; always guessing the measured median gives 34%), too strong in 6 of 14, with the right sign in 10 of 11 changes over 0.1 eV. Lone atoms' binding, nearly all on metals, had a median error of 26% (0.53 eV; always guessing the measured median gives 15%), too strong in 21 of 26, with the right sign in 48 of 62 changes over 0.1 eV. Whether the flat cluster of six is the lower gave the observed wetting in 50 of 59 pairs, and wrongly said 'wets' in 9 and 'does not wet' in 0, while guessing that metals alone are wetted gets 50. No nitride, silica or passivated face was among these. A search of twice the effort from another seed, on 25 random pairs of this sort, ended over 0.1 eV lower for 8 of 129 structures and as much higher for 1 (by at most 1.2 eV, or 11% of that one's binding against free atoms). It found 6 forms that the first hadn't, and missed 3. With a denser mesh (and a metal one layer thicker) or a wider sheet, the binding per atom of 12 clusters of four against free atoms moved by at most 0.09 eV (2%). Heaped less flat moved by at most 0.11 eV (10% of its mean size), but for one case whose new search missed the lowest heap, by 2.0 eV.", "doubts": ["Some of these results are doubtful; see the notes after them."], "energies_eV": {"heaped less flat, for the whole cluster (positive if flat is lower)": {"r²SCAN+rVV10": 0.04}, "binding per atom, against lone adatoms": {"r²SCAN+rVV10": 2.5}, "binding of the last atom, against a lone adatom": {"r²SCAN+rVV10": 3.85}, "energy per atom over the bulk metal": {"r²SCAN+rVV10": 5.02}, "binding per atom, against free atoms": {"r²SCAN+rVV10": 2.94}}, "changes_of_form": ["In PBEsol the flat cluster reacted with the surface.", "In rev-vdW-DF2 the flat cluster reacted with the surface."], "reacted_over_the_lowest_intact_in_r²SCAN+rVV10_eV": -3.2, "structures_in_r²SCAN+rVV10": {"surface_cell_ang": [[12.86, 0.0], [-2.05, 12.69]], "flat": {"shape": "planar", "raised_atoms": 0, "distances_between_neighbours_ang": [2.18, 2.19, 2.61], "each_atom's_nearest_in_the_slab_ang": ["H 2.11, H 2.14, C 2.53", "H 1.86, O 2.28, C 2.55", "O 2.26"], "heights_over_the_clean_slab's_highest_atom_but_H_ang": [-1.03, -1.33, -1.45], "largest_move_of_a_slab_atom_but_H_ang": 0.91, "bader_charge_e": 0.3, "atoms'_Hirshfeld_moments_muB": [-0.3, 0.4, 0.8], "moment_of_the_cell_muB": 1.0, "highest_filled_and_lowest_empty_level_on_the_mesh_from_the_vacuum_eV": [-2.97, -2.02], "binding_within_the_cluster_lifted_off_and_frozen_eV": 6.7, "binding_of_that_frozen_cluster_to_the_slab_eV": 2.12, "distance_to_its_periodic_image_ang": 10.7, "atoms_from_its_middle_ang": ["Re -0.18 -1.40 0.24", "Re 1.18 0.81 -0.06", "Re -0.99 0.59 -0.18"], "nearest_slab_atoms_ang": ["H 1.61 1.60 1.56", "H -0.99 -3.25 -0.38", "H -1.59 -2.64 1.28", "O -1.89 1.33 -2.12", "O 2.45 2.17 -1.38", "H 3.01 -0.49 0.83", "H 1.59 -1.38 -1.52", "H 3.39 -0.04 -0.87", "C -1.60 -3.47 0.54", "C 2.32 2.55 1.42", "H -2.00 2.29 -2.10", "C 3.81 -0.19 0.13", "Si 2.88 3.31 -0.19", "H -0.69 3.52 0.89", "H 4.28 0.73 0.47", "H -1.17 -4.36 1.01", "H 3.18 2.26 2.02", "H 1.75 3.29 1.97", "H -3.24 -1.54 -1.34", "O 2.30 -1.90 -2.02"]}, "heaped": {"shape": "planar", "raised_atoms": 1, "distances_between_neighbours_ang": [2.18, 2.22, 2.49], "each_atom's_nearest_in_the_slab_ang": ["H 2.09, H 2.38, C 2.41", "H 3.06, H 3.14, H 3.21, H 3.41, H 3.41", "O 2.27, H 2.30, H 2.58"], "heights_over_the_clean_slab's_highest_atom_but_H_ang": [-1.64, -0.03, -1.67], "largest_move_of_a_slab_atom_but_H_ang": 0.72, "bader_charge_e": 0.19, "atoms'_Hirshfeld_moments_muB": [-0.2, 0.1, 1.1], "moment_of_the_cell_muB": 1.0, "highest_filled_and_lowest_empty_level_on_the_mesh_from_the_vacuum_eV": [-3.23, -2.15], "binding_within_the_cluster_lifted_off_and_frozen_eV": 6.73, "binding_of_that_frozen_cluster_to_the_slab_eV": 2.06, "distance_to_its_periodic_image_ang": 10.6, "atoms_from_its_middle_ang": ["Re 0.44 -1.19 -0.52", "Re 0.46 0.28 1.08", "Re -0.90 0.91 -0.56"], "nearest_slab_atoms_ang": ["H 0.86 -3.03 0.37", "O -0.72 2.58 -2.09", "H -3.15 0.79 -0.99", "H 1.68 -3.08 -1.27", "H 2.41 -0.38 -1.63", "C 0.91 -3.55 -0.63", "H -0.05 -3.60 -1.14", "H -3.08 1.68 0.58", "C -3.52 1.67 -0.43", "H -0.20 3.30 -1.71", "H -1.38 -2.33 1.32", "H 0.70 3.18 0.12", "H -3.24 2.59 -0.96", "O -0.67 -1.59 -3.20", "H 3.26 1.66 0.72", "O 3.24 -0.27 -2.20"]}, "reacted": {"shape": "planar", "distances_between_neighbours_ang": [2.15, 2.36, 2.47], "each_atom's_nearest_in_the_slab_ang": ["H 1.71, H 1.85", "H 2.01, O 2.39, O 2.48, C 2.58", "H 1.84, O 1.89, C 2.09"], "heights_over_the_clean_slab's_highest_atom_but_H_ang": [-0.66, -1.79, -1.61], "slab_bonds_parted": {"C–H": 1, "H–O": 1}, "largest_move_of_a_slab_atom_but_H_ang": 1.53, "bader_charge_e": 1.77, "atoms'_Hirshfeld_moments_muB": [0.3, 0.6, 0.0], "moment_of_the_cell_muB": 1.0, "highest_filled_and_lowest_empty_level_on_the_mesh_from_the_vacuum_eV": [-3.76, -2.72], "distance_to_its_periodic_image_ang": 10.7, "atoms_from_its_middle_ang": ["Re -0.87 -0.59 0.69", "Re -0.42 1.18 -0.44", "Re 1.29 -0.59 -0.26"], "nearest_slab_atoms_ang": ["H -2.25 -1.37 0.05", "H 0.77 -0.95 1.47", "O 1.68 -1.25 -1.99", "H -1.35 2.61 0.63", "C 3.06 -0.23 0.80", "O -2.03 2.06 -1.97", "O 1.21 2.79 -1.39", "H 3.34 -1.26 1.10", "C -0.84 3.59 0.40", "H 2.90 0.29 1.75", "Si 0.99 3.77 -0.03", "H -2.53 2.85 -1.72", "H -1.06 -3.55 0.37", "H -1.46 4.15 -0.30", "H -3.25 -2.85 1.31"]}}, "lone_adatom": {"binding_against_the_free_atom_eV": {"r²SCAN+rVV10": 0.44, "PBEsol": 0.25, "rev-vdW-DF2": 0.27}, "in_r²SCAN+rVV10": {"each_atom's_nearest_in_the_slab_ang": ["H 2.52, O 2.79, H 2.88, O 3.06"], "heights_over_the_clean_slab's_highest_atom_but_H_ang": [-1.72], "largest_move_of_a_slab_atom_but_H_ang": 0.15, "bader_charge_e": 0.16, "atoms'_Hirshfeld_moments_muB": [4.8], "moment_of_the_cell_muB": 5.0, "highest_filled_and_lowest_empty_level_on_the_mesh_from_the_vacuum_eV": [-4.05, -2.2]}}, "free_atom's_unpaired_electrons": {"r²SCAN+rVV10": 5.0, "PBEsol": 5.0, "rev-vdW-DF2": 5.0, "HSE06+D3(BJ)": 5.0}, "bulk_metal_cohesive_energy_eV": {"r²SCAN+rVV10": 7.96, "PBEsol": 8.79, "rev-vdW-DF2": 8.08}, "clean_slab_in_r²SCAN+rVV10": {"band_edges_from_the_vacuum_on_a_2x2_mesh_through_Gamma_eV": [-6.86, -0.93]}, "other_runs": "Those of the lone adatom, the clean slab and the other references are in this pair's record of two atoms, and each smaller cluster's in its own.", "notes_on_the_results": {"doubts": ["The lone adatom lies 1.7 Å below the slab's highest atom but H, and so in the surface or a hollow of it.", "Under the flat cluster of 2, a slab atom over 4.5 Å away moved by 0.6 Å, so its energy may include a change of the surface itself.", "An atom of the flat cluster of 2 lies 1.5 Å below the slab's highest atom but H, and so in the surface or a hollow of it.", "Under the heaped cluster of 2, a slab atom over 4.5 Å away moved by 0.8 Å, so its energy may include a change of the surface itself.", "An atom of the heaped cluster of 2 lies 2.2 Å below the slab's highest atom but H, and so in the surface or a hollow of it.", "Under the flat cluster, a slab atom over 4.5 Å away moved by 0.9 Å, so its energy may include a change of the surface itself.", "An atom of the flat cluster lies 1.4 Å below the slab's highest atom but H, and so in the surface or a hollow of it.", "Under the heaped cluster, a slab atom over 4.5 Å away moved by 0.7 Å, so its energy may include a change of the surface itself.", "An atom of the heaped cluster lies 1.7 Å below the slab's highest atom but H, and so in the surface or a hollow of it.", "With 1, 2 and 3 Re a reacted structure lies lower in r²SCAN+rVV10, so the intact ones that the energies use are only metastable."]}, "run_times": ["relaxations with a learned potential, and not DFT, 4 runs (163 atoms): 1 to 32 s each on one shared H100.", "search for a cluster's structures on the learned potential PET-MAD-S v1.6.0 (163 atoms): 1,882 s on 8 vCPUs (AMD EPYC).", "search for a cluster's structures on the learned potential PET-OMat-S v1.0.0 (163 atoms): 1,887 s on 8 vCPUs (AMD EPYC).", "r²SCAN+rVV10 points of a first look at a cluster, in the DFT code, 6 runs (163 atoms): 23 to 29 s each on one H100.", "r²SCAN+rVV10 points of a first look at a cluster (first steps chosen on PET-MAD-S v1.6.0, corrected to them), in the DFT code, 10 runs (163 atoms): 30 to 49 s each on one H100.", "r²SCAN+rVV10 points of a first look at a cluster (first steps chosen on PET-OMat-S v1.0.0, corrected to them), in the DFT code, 20 runs (163 atoms): 28 to 48 s each on one H100.", "r²SCAN+rVV10 points that relax a cluster (first steps chosen on PET-OMat-S v1.0.0, corrected to them), in the DFT code, 3 runs (163 atoms): 35 to 56 s each on one H100.", "r²SCAN+rVV10 points that relax a cluster (first steps chosen on PET-MAD-S v1.6.0, corrected to them), in the DFT code, 3 runs (163 atoms): 44 to 60 s each on one H100.", "r²SCAN+rVV10 points that relax a cluster, in the DFT code, 4 runs (163 atoms): 16 to 51 s each on one H100.", "r²SCAN+rVV10 points that relax a cluster, with the search for lower states (first steps chosen on PET-OMat-S v1.0.0, corrected to them), in the DFT code, 2 runs (163 atoms): 70 to 88 s each on one H100.", "r²SCAN+rVV10 points that relax a cluster, with the search for lower states, in the DFT code, 3 runs (163 atoms): 37 to 44 s each on one H100.", "search for a cluster's structures at the lone adatom's depth, on the learned potential PET-MAD-S v1.6.0, 3 runs (163 atoms): 694 to 768 s each on 16 vCPUs (AMD EPYC).", "search for a cluster's structures at the lone adatom's depth, on the learned potential PET-OMat-S v1.0.0, 3 runs (163 atoms): 309 to 506 s each on 16 vCPUs (AMD EPYC, Intel Xeon).", "r²SCAN+rVV10 points that relax a cluster, with the search for lower states (first steps chosen on PET-MAD-S v1.6.0, corrected to them), in the DFT code (163 atoms): 59 s on one H100.", "PBEsol points that relax a cluster, with the search for lower states (first steps chosen on PET-OMat-S v1.0.0, corrected to them), in the DFT code (163 atoms): 107 s on one H100.", "PBEsol points that relax a cluster, with the search for lower states, in the DFT code, 2 runs (163 atoms): 46 to 60 s each on one H100.", "rev-vdW-DF2 points that relax a cluster, with the search for lower states (first steps chosen on PET-OMat-S v1.0.0, corrected to them), in the DFT code (163 atoms): 103 s on one H100.", "rev-vdW-DF2 points that relax a cluster, with the search for lower states, in the DFT code, 3 runs (163 atoms): 34 to 86 s each on one H100.", "r²SCAN+rVV10 single points of a cluster lifted off its slab, with the search for lower states, in the DFT code, 2 runs (3 atoms): 14 to 16 s each on one H100."]}